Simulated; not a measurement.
{"formula": "Sr2Pd21As6", "space_group": "Fm-3m", "property": "orbital make-up of the electronic states", "method": {"name": "r²SCAN, with Löwdin's projections of the states", "program": "our DFT code", "known_error": "In our tests on 61 crystals, our DFT code and VASP agreed within 0.05 eV on a centre and 1 point on a share nine times in ten, but another choice of orbitals often changes a share by 10 to 60% of itself, and typically moves a centre by 0.1 eV, or by 0.3 for an early metal's d and 0.7 for a metal's p."}, "notes": ["Our DFT code projects the states on free atoms' orbitals, made orthogonal by Löwdin's method, and our own script averages over energy, so counts and shares are approximate.", "A shell's centre is the mean energy of the middle 80% of its filled states, over all its element's atoms, and its marks are the means around their 10% and 90% points. Its count includes its share of the bonds, so a formally empty shell has one too.", "Energies are from the Fermi level, and states are counted down to −12 eV, or −17 for As 4s and As 4p. A shell may have gaps between its marks, so its centre is a mean and needn't be a level. Weight in a distant band can pull a mark far out, and the centre too.", "Densities of states are of both spins, and are converged to about 5%, except beside narrow peaks and in dips. Those at the Fermi level are averaged over about 0.1 eV, so beside a steep edge they take in its tail.", "The rest of the states lies in shells that aren't named, such as most elements' outer s, or in no orbital, as between the atoms. Most metals' empty p shells aren't projected on, so their neighbours' counts and shares take in part of that weight.", "The empty d shell of Sr is projected on for the shares, and not for the counts.", "The d shell of Sr is wide enough to take in part of the neighbours' states, so its weight at the Fermi level can be too high."], "structure": {"cell": {"a": 12.469}, "sites": [["Sr", "8c", 0.25, 0.25, 0.25], ["Pd", "4a", 0, 0, 0], ["Pd", "32f", 0.3867, 0.3867, 0.3867], ["Pd", "48h", 0, 0.1736, 0.1736], ["As", "24e", 0.261, 0, 0]], "relaxed_in": "r²SCAN", "starting_structure": "a guess, made by putting other elements into another crystal's structure, and relaxing or resizing it with learned potentials"}, "values": {"filled_shells": {"Pd 4d": {"electrons_per_atom": 9.3, "centre_eV": -2.87, "lower_mark_eV": -4.9, "upper_mark_eV": -1.2}, "As 4s": {"electrons_per_atom": 1.5, "centre_eV": -12.73, "lower_mark_eV": -13.2, "upper_mark_eV": -7.1}, "As 4p": {"electrons_per_atom": 3.5, "centre_eV": -5.13, "lower_mark_eV": -6.7, "upper_mark_eV": -1.1}}, "states_at_the_fermi_level_per_eV_per_atom": 0.28, "mean_states_per_eV_per_atom_in_ranges_from_the_fermi_level": {"−1.5 to 0 eV": 0.87, "−0.3 to 0 eV": 0.3, "0 to 0.3 eV": 0.23, "0 to 1.5 eV": 0.34}, "shares_at_the_fermi_level_percent": {"Pd 4d": 50, "As 4p": 17, "As 4s": 7, "Sr 4d": 3, "the rest": 23}, "states_at_the_fermi_level_per_eV_per_atom_of_its_element": {"Sr 4d": 0.12, "Pd 4d": 0.19, "As 4s": 0.088, "As 4p": 0.23}}, "ground_state": {"method": "r²SCAN", "program": "our DFT code", "energy_above_hull_meV_per_atom": 0, "magnetic_order": "none"}, "notes_on_the_results": {"notes": ["Within 1.5 eV of the Fermi level the density of states, per eV and atom and averaged over about 0.1 eV, is highest (1.72) at −1.40 eV. Within 1.5 eV of the Fermi level it is lowest (0.25) at +0.10 eV."]}, "run_times": {"this_property": ["Our DFT code, r²SCAN single point with density of states, 2 runs (29 atoms, 5×5×5 k-mesh, 9×9×9 k-mesh for the density of states): 56 to 75 s each on 16 vCPUs (Intel Xeon).", "Of these, the runs added for the analysis of the shells (methods run: r²SCAN) used 15 vCPU-minutes.", "Of these, the runs added for the analysis of the Fermi level (methods run: r²SCAN) used 20 vCPU-minutes.", "A calculation may also rest on runs that weren't added for it."]}}